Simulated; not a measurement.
{"formula": "Gd2MnN3", "space_group": "Immm", "property": "band gap", "method": {"name": "HSE06, without phonons or spin–orbit coupling", "program": "dft", "known_error": "In our tests on 44 magnetic insulators of 3d metals, HSE06 missed the measured gap, mostly an edge of absorption, by 0.7 eV on average, and was usually too wide."}, "notes": ["Whether the gap is direct is judged in the zone of the magnetic cell, which is twice as large as the crystal's primitive cell and folds its bands.", "HSE06 can hold up moments and open a false gap in a compound that is really a metal, as many with one d electron or a mixed valence are.", "HSE06 with spin–orbit coupling isn't set up here for magnets.", "The remaining notes are on the crystal's structure and ground state.", "r²SCAN can choose the wrong magnetic order, or give one to a crystal that really has none."], "caution": "The crystal's structure or ground state is in some doubt; see the notes after the results.", "structure": {"cell": {"a": 3.384, "b": 3.775, "c": 12.484}, "sites": [["Gd", "4i", 0, 0, 0.349], ["Mn", "2a", 0, 0, 0], ["N", "2d", 0.5, 0, 0.5], ["N", "4i", 0, 0, 0.1611]], "relaxed_in": "r²SCAN", "starting_structure": "a guess, made by putting other elements into another crystal's structure, and relaxing or resizing it with learned potentials"}, "values": {"band_gap_eV": 1.13, "gap_type": "indirect", "least_direct_gap_eV": 1.3, "band_gap_with_spin_orbit_eV": null}, "ground_state": {"method": "r²SCAN", "program": "dft", "energy_above_hull_meV_per_atom": 0, "band_gap_eV": 0.21, "magnetic_order": "antiferromagnetic"}, "notes_on_the_results": {"notes": ["The remaining notes are on the crystal's structure and ground state.", "Calculated moments can open a gap as narrow as this crystal's in one that is really a metal, as r²SCAN's do in TaSe₂, though a real gap may also be wider."]}, "run_times": {"this_property": ["HSE06 single point with band energies (12 atoms, 48 k-points, bands at 7 k-points, spin-polarised): 32 s on 16 vCPUs (Intel Xeon)."]}}